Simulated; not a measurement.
{"material": "P4₂/mnm SnO₂(110) on Pnma Sn₂S₃(001)", "family": "junctions of semiconductors and insulators", "design": {"substrate": "Sn2S3", "film": "SnO2", "fit": 1}, "method": "One abrupt interface between two stoichiometric slabs in vacuum, at 0 K, with the film strained to the substrate. Indices are on the axes of each space group's standard setting. Each crystal was relaxed beforehand in r²SCAN+rVV10 in VASP. The learned potential PET-MAD ranked its faces and endings, and with D3 chose the arrangement, and but for magnetic metals and some other magnets set the film's thinning and inner displacements and each slab's far face, which DFT holds as they are. r²SCAN+rVV10 in our DFT code (PAW, 480 eV, dipole correction) relaxed up to 6 Å on each side of the interface, and the same atoms of each slab alone, for up to three pairs of endings. The values are those of the pair with the highest work of separation less the cost of its two cuts, which is the potential's less what the bare slabs gain in DFT. Band edges are those of the unstrained bulk crystals in HSE06, plus any spin–orbit shift from r²SCAN in VASP, lined up by the atoms' potentials in each slab's middle, and followed to the interface along any field there.", "check_against_measurements": {"summary": "The valence offsets were compared with published measurements on 103 pairs, whatever face was measured, and the conduction offsets on 40, many of them derived from measured gaps. They were 0.91 and 0.93 eV off (root mean square). Half of the valence offsets were within 0.38 eV, but 19 missed by over 1 eV, and the worst by 3.9 eV. Sorted afterwards, those with a face that is said to be made neutral by a partly filled plane, or with a warning of a field, did no better than predicting no change, and those with a gap of over 6 eV were about 1.2 eV off. The work and the dipole are unchecked. About a fifth of the library was added after this comparison: most of its magnets, ordered alloys and semimetals, every crystal of over 24 atoms, and those with Pr, Nd or a noble gas.", "properties": {"valence offset": {"bar": "missed, with a mean error in a change of 0.92 eV, against a bar of 0.35 and 1.76 for predicting no change", "least_change_taken_as_resolved": "0.95 eV"}, "conduction offset": {"bar": "missed, with a mean error in a change of 0.70 eV, against a bar of 0.35 and 1.42 for predicting no change", "least_change_taken_as_resolved": "0.95 eV"}}}, "warnings": ["Nothing tests how far the two crystals would react in time, or whether this interface could be grown. Other faces, endings or oxygen contents can give very different values."], "caution": "Some of these results are doubtful; see the notes after them.", "substrate": {"formula": "Sn2S3", "space_group": "Pnma", "lattice_lengths_A": [8.954, 3.755, 14.103], "face": "(001)", "cells_in_the_ending": 1, "outer_planes_before_relaxing": "S, Sn at 0.6 Å, S at 1.5 Å, Sn at 2.3 Å", "on_the_relaxed_bare_face": "each element's outermost atom lies at a depth of 0.0 Å for S and 0.7 Å for Sn", "hse06_gap_eV": 1.22, "r2scan_rvv10_gap_without_spin_orbit_coupling_eV": 0.81, "spin_orbit_coupling_included": true, "bare_ionisation_energy_eV": 5.61, "bare_electron_affinity_eV": 4.39}, "film": {"formula": "SnO2", "space_group": "P4_2/mnm", "lattice_lengths_A": [4.752, 4.752, 3.205], "face": "(110)", "cells_in_the_ending": 1, "outer_planes_before_relaxing": "O, Sn₂O₂ at 1.3 Å, O at 2.6 Å", "on_the_relaxed_bare_face": "each element's outermost atom lies at a depth of 0.0 Å for O and 1.2 Å for Sn", "note": "The lattice lengths are the unstrained crystal's, and the bare levels the strained film's.", "hse06_gap_eV": 2.85, "r2scan_rvv10_gap_without_spin_orbit_coupling_eV": 1.75, "spin_orbit_coupling_included": true, "bare_ionisation_energy_eV": 9.0, "bare_electron_affinity_eV": 6.14}, "fit": "3 cells of SnO₂(110) on 2 of Sn₂S₃(001), with [1-1-1] along [010], in 67.3 Å² and 188 atoms; the film is strained by +4.7% and −0.6% in the plane and −0.2% along its normal", "values": {"valence_offset_eV": -2.53, "conduction_offset_eV": -0.9, "work_of_separation_J_per_m2": 0.47, "shortest_distance_across_A": 2.18, "interface_dipole_eV": 0.86, "alignment": "staggered (type II), with the lower conduction edge in SnO₂ and the higher valence edge in Sn₂S₃"}, "standard_errors": {"valence_offset_eV": 0.2, "conduction_offset_eV": 0.2, "interface_dipole_eV": 0.2}, "definitions": {"valence_offset_eV": "The film's valence edge less the substrate's.", "conduction_offset_eV": "The film's conduction edge less the substrate's.", "work_of_separation_J_per_m2": "The energy to part the interface into two relaxed slabs, with the film still strained.", "shortest_distance_across_A": "The shortest distance between an atom of the substrate and one of the film.", "interface_dipole_eV": "How far joining raises the film's levels against the substrate's, from where a common vacuum level puts them.", "standard_errors": "Rough allowances for tied endings, a field in a slab, charge in r²SCAN's bands or a semimetal's gap on the k-mesh. They aren't statistical, and leave out the method's own error."}, "search": ["the learned potential PET-MAD, with D3's dispersion, relaxed 32 placings, and has a work of separation of 0.44 J/m² for this one", "Sn₂S₃ ends, before relaxing and in one cell of its face, in S, Sn at 0.6 Å, S at 1.5 Å, Sn at 2.3 Å", "SnO₂ ends, before relaxing and in one cell of its face, in O, Sn₂O₂ at 1.3 Å, O at 2.6 Å"], "other_endings": [], "bonding": "shortest distance across 2.18 Å (O–Sn, the film's atom first); contacts within 1.17 times their covalent radii and 0.7 Å of both atoms' shortest: O–Sn 1.5 per nm² at 2.18 Å, Sn–S 1.5 per nm² at 2.76 Å", "structure": {"cell_A": [[-7.51, 0.0, 0.0], [-3.755, -8.954, 0.0], [0.0, 0.0, 61.44]], "symbols": "S Sn S Sn S S Sn S Sn S S Sn S Sn S S Sn S Sn S S Sn S Sn S S Sn S Sn S S Sn S Sn S S Sn S Sn S S Sn S Sn S S Sn S Sn S S Sn S Sn S S Sn S Sn S S Sn S Sn S S Sn S Sn S S Sn S Sn S S Sn S Sn S O Sn Sn O O O O Sn Sn O O O O Sn Sn O O O O Sn Sn O O O O Sn Sn O O O O Sn Sn O O O O Sn Sn O O O O Sn Sn O O O O Sn Sn O O O O Sn Sn O O O O Sn Sn O O O O Sn Sn O O O O Sn Sn O O O O Sn Sn O O O O Sn Sn O O O O Sn Sn O O O O Sn Sn O O O O Sn Sn O O O", "substrate_atoms": 80, "positions_from_the_learned_potential_A": [[-4.7, -1.91, 6.62], [-6.57, -0.22, 7.33], [-6.58, -4.73, 8.09], [-4.7, -3.11, 8.83], [-4.7, -7.51, 9.6], [-6.57, -1.5, 9.63], [-6.57, -5.93, 10.35], [-4.69, -4.29, 11.12], [-4.69, -8.78, 12.0], [-6.57, -7.04, 12.62], [-6.57, -2.56, 13.68], [-4.69, -4.31, 14.3], [-4.69, -8.78, 15.17], [-6.57, -1.46, 15.94], [-6.57, -5.93, 16.62], [-4.69, -3.02, 16.73], [-4.69, -7.49, 17.41], [-6.57, -0.18, 18.18], [-6.57, -4.65, 19.05], [-4.69, -6.39, 19.67], [-4.69, -1.92, 20.73], [-6.57, -0.17, 21.35], [-6.57, -4.65, 22.22], [-4.69, -3.01, 22.99], [-4.69, -7.5, 23.67], [-6.57, -1.45, 23.78], [-6.57, -5.94, 24.46], [-4.69, -4.3, 25.23], [-4.69, -8.78, 26.1], [-6.57, -7.04, 26.72], [-6.57, -2.56, 27.79], [-4.69, -4.31, 28.4], [-4.69, -8.79, 29.2], [-6.56, -1.44, 30.05], [-6.67, -5.98, 30.66], [-4.69, -3.04, 30.8], [-4.74, -7.47, 31.37], [-6.59, -0.16, 32.24], [-6.55, -4.56, 33.45], [-4.6, -6.23, 33.46], [-0.94, -1.91, 6.62], [-2.82, -0.22, 7.33], [-2.82, -4.73, 8.09], [-8.45, -3.11, 8.83], [-8.45, -7.51, 9.6], [-2.82, -1.5, 9.63], [-2.82, -5.93, 10.35], [-8.45, -4.29, 11.12], [-8.45, -8.78, 12.0], [-10.33, -7.04, 12.62], [-2.82, -2.56, 13.68], [-8.45, -4.31, 14.3], [-8.45, -8.78, 15.17], [-2.82, -1.46, 15.94], [-2.82, -5.93, 16.62], [-8.45, -3.02, 16.73], [-8.45, -7.49, 17.41], [-2.82, -0.18, 18.18], [-2.82, -4.65, 19.05], [-8.45, -6.39, 19.67], [-0.94, -1.92, 20.73], [-2.82, -0.17, 21.35], [-2.82, -4.65, 22.22], [-8.45, -3.01, 22.99], [-8.45, -7.5, 23.67], [-2.82, -1.45, 23.78], [-2.82, -5.94, 24.46], [-8.45, -4.3, 25.23], [-8.45, -8.78, 26.1], [-10.33, -7.04, 26.72], [-2.82, -2.56, 27.79], [-8.45, -4.31, 28.4], [-8.46, -8.8, 29.24], [-2.83, -1.45, 30.05], [-2.73, -5.92, 30.64], [-8.45, -2.99, 30.78], [-8.43, -7.56, 31.52], [-2.81, -0.19, 32.28], [-2.79, -4.55, 32.87], [-8.55, -6.31, 33.85], [-2.82, -3.53, 54.82], [-7.19, -2.03, 53.42], [-2.19, -5.02, 53.66], [-5.41, -2.99, 53.66], [-7.73, -4.06, 53.66], [-2.81, -3.53, 52.23], [-7.19, -2.03, 51.42], [-4.06, -0.54, 50.19], [-6.56, -3.53, 50.11], [-8.46, -4.45, 50.14], [-4.67, -2.6, 50.14], [-7.19, -2.03, 48.86], [-4.06, -0.54, 48.1], [-7.19, -2.03, 46.81], [-3.43, -2.03, 46.81], [-5.34, -2.97, 46.81], [-7.78, -4.07, 46.81], [-4.06, -0.54, 45.51], [-7.19, -2.03, 44.75], [-4.06, -0.54, 43.45], [-6.56, -3.52, 43.45], [-8.47, -4.46, 43.45], [-4.65, -2.58, 43.46], [-7.19, -2.03, 42.16], [-4.06, -0.54, 41.4], [-7.19, -2.02, 40.11], [-3.44, -2.03, 40.17], [-5.34, -2.97, 40.09], [-7.79, -4.09, 40.07], [-4.07, -0.56, 38.84], [-7.2, -1.99, 38.07], [-4.05, -0.54, 36.85], [-6.59, -3.49, 36.78], [-8.54, -4.46, 36.66], [-4.62, -2.59, 36.62], [-7.21, -2.11, 35.47], [-9.08, -6.51, 54.82], [-5.94, -5.02, 53.42], [-8.44, -8.0, 53.66], [-4.16, -5.98, 53.66], [-6.47, -7.04, 53.66], [-9.07, -6.51, 52.23], [-5.94, -5.02, 51.42], [-2.81, -3.53, 50.19], [-5.31, -6.51, 50.11], [-7.21, -7.44, 50.14], [-3.42, -5.58, 50.14], [-5.94, -5.02, 48.86], [-2.81, -3.52, 48.1], [-5.94, -5.01, 46.81], [-2.18, -5.02, 46.81], [-4.09, -5.96, 46.81], [-6.53, -7.06, 46.81], [-2.81, -3.52, 45.51], [-5.94, -5.02, 44.75], [-2.81, -3.52, 43.45], [-5.31, -6.51, 43.45], [-7.22, -7.45, 43.45], [-3.4, -5.57, 43.46], [-5.94, -5.02, 42.16], [-2.81, -3.52, 41.4], [-5.94, -5.02, 40.1], [-2.18, -5.03, 40.13], [-4.09, -5.95, 40.1], [-6.54, -7.07, 40.09], [-2.83, -3.52, 38.85], [-5.91, -5.03, 38.03], [-2.83, -3.53, 36.87], [-5.31, -6.56, 36.67], [-7.25, -7.48, 36.69], [-3.38, -5.54, 36.55], [-6.04, -4.97, 35.51], [-4.07, -0.54, 54.82], [-4.69, -8.0, 53.42], [-3.44, -2.03, 53.66], [-6.66, -0.01, 53.66], [-1.47, -1.07, 53.66], [-4.06, -0.54, 52.23], [-4.69, -8.0, 51.42], [-9.07, -6.51, 50.19], [-0.31, -0.54, 50.11], [-2.2, -1.47, 50.14], [-9.67, -8.57, 50.14], [-4.68, -8.0, 48.86], [-9.07, -6.51, 48.1], [-4.68, -8.0, 46.81], [-8.44, -8.0, 46.81], [-10.35, -8.94, 46.81], [-1.52, -1.09, 46.81], [-9.06, -6.51, 45.51], [-4.69, -8.0, 44.75], [-9.06, -6.51, 43.45], [-0.3, -0.54, 43.45], [-2.21, -1.48, 43.45], [-9.66, -8.55, 43.46], [-4.68, -8.0, 42.16], [-9.07, -6.51, 41.4], [-4.68, -8.0, 40.09], [-8.45, -7.99, 40.12], [-10.34, -8.93, 40.12], [-1.54, -1.1, 40.11], [-9.09, -6.52, 38.76], [-4.65, -8.02, 38.04], [-9.07, -6.52, 36.69], [-0.3, -0.57, 36.6], [-2.29, -1.52, 36.58], [-9.59, -8.57, 36.53], [-4.75, -8.06, 35.47]], "relaxed_positions_A": [[-4.7, -1.91, 6.62], [-6.57, -0.22, 7.33], [-6.58, -4.73, 8.09], [-4.7, -3.11, 8.83], [-4.7, -7.51, 9.6], [-6.57, -1.5, 9.63], [-6.57, -5.93, 10.35], [-4.69, -4.29, 11.12], [-4.69, -8.78, 12.0], [-6.57, -7.04, 12.62], [-6.57, -2.56, 13.68], [-4.69, -4.31, 14.3], [-4.69, -8.78, 15.17], [-6.57, -1.46, 15.94], [-6.57, -5.93, 16.62], [-4.69, -3.02, 16.73], [-4.69, -7.49, 17.41], [-6.57, -0.18, 18.18], [-6.57, -4.65, 19.05], [-4.69, -6.39, 19.67], [-4.69, -1.92, 20.73], [-6.57, -0.17, 21.35], [-6.57, -4.65, 22.22], [-4.69, -3.01, 22.99], [-4.69, -7.5, 23.67], [-6.57, -1.45, 23.78], [-6.57, -5.94, 24.46], [-4.69, -4.3, 25.23], [-4.69, -8.78, 26.1], [-6.57, -7.04, 26.72], [-6.57, -2.56, 27.79], [-4.69, -4.31, 28.4], [-4.69, -8.78, 29.23], [-6.57, -1.45, 30.05], [-6.68, -5.99, 30.74], [-4.69, -3.04, 30.84], [-4.74, -7.5, 31.42], [-6.59, -0.18, 32.28], [-6.56, -4.57, 33.44], [-4.61, -6.23, 33.5], [-0.94, -1.91, 6.62], [-2.82, -0.22, 7.33], [-2.82, -4.73, 8.09], [-8.45, -3.11, 8.83], [-8.45, -7.51, 9.6], [-2.82, -1.5, 9.63], [-2.82, -5.93, 10.35], [-8.45, -4.29, 11.12], [-8.45, -8.78, 12.0], [-10.33, -7.04, 12.62], [-2.82, -2.56, 13.68], [-8.45, -4.31, 14.3], [-8.45, -8.78, 15.17], [-2.82, -1.46, 15.94], [-2.82, -5.93, 16.62], [-8.45, -3.02, 16.73], [-8.45, -7.49, 17.41], [-2.82, -0.18, 18.18], [-2.82, -4.65, 19.05], [-8.45, -6.39, 19.67], [-0.94, -1.92, 20.73], [-2.82, -0.17, 21.35], [-2.82, -4.65, 22.22], [-8.45, -3.01, 22.99], [-8.45, -7.5, 23.67], [-2.82, -1.45, 23.78], [-2.82, -5.94, 24.46], [-8.45, -4.3, 25.23], [-8.45, -8.78, 26.1], [-10.33, -7.04, 26.72], [-2.82, -2.56, 27.79], [-8.45, -4.31, 28.4], [-8.46, -8.8, 29.26], [-2.83, -1.46, 30.05], [-2.73, -5.93, 30.7], [-8.45, -3.0, 30.82], [-8.45, -7.59, 31.53], [-2.81, -0.21, 32.31], [-2.81, -4.54, 32.92], [-8.57, -6.31, 33.93], [-2.82, -3.53, 54.8], [-7.19, -2.03, 53.4], [-2.19, -5.02, 53.65], [-5.41, -2.99, 53.65], [-7.73, -4.06, 53.65], [-2.81, -3.53, 52.22], [-7.19, -2.03, 51.4], [-4.06, -0.54, 50.17], [-6.57, -3.52, 50.1], [-8.46, -4.45, 50.13], [-4.67, -2.6, 50.13], [-7.19, -2.03, 48.85], [-4.06, -0.54, 48.08], [-7.19, -2.03, 46.79], [-3.43, -2.03, 46.79], [-5.34, -2.97, 46.79], [-7.78, -4.07, 46.79], [-4.06, -0.54, 45.5], [-7.19, -2.03, 44.73], [-4.06, -0.54, 43.44], [-6.56, -3.52, 43.44], [-8.47, -4.46, 43.44], [-4.65, -2.58, 43.44], [-7.19, -2.03, 42.14], [-4.06, -0.54, 41.38], [-7.19, -2.02, 40.09], [-3.44, -2.03, 40.15], [-5.34, -2.96, 40.1], [-7.79, -4.09, 40.08], [-4.07, -0.56, 38.82], [-7.19, -1.99, 38.06], [-4.04, -0.54, 36.83], [-6.59, -3.48, 36.77], [-8.53, -4.45, 36.68], [-4.62, -2.57, 36.63], [-7.2, -2.1, 35.46], [-9.08, -6.51, 54.8], [-5.94, -5.02, 53.4], [-8.44, -8.0, 53.65], [-4.16, -5.97, 53.65], [-6.47, -7.04, 53.65], [-9.07, -6.51, 52.22], [-5.94, -5.02, 51.4], [-2.81, -3.52, 50.17], [-5.31, -6.51, 50.1], [-7.21, -7.44, 50.13], [-3.42, -5.58, 50.13], [-5.94, -5.02, 48.85], [-2.81, -3.52, 48.08], [-5.94, -5.01, 46.79], [-2.18, -5.01, 46.79], [-4.09, -5.96, 46.79], [-6.53, -7.06, 46.79], [-2.81, -3.52, 45.5], [-5.94, -5.02, 44.73], [-2.81, -3.52, 43.44], [-5.31, -6.51, 43.44], [-7.22, -7.45, 43.44], [-3.4, -5.56, 43.44], [-5.94, -5.02, 42.14], [-2.81, -3.52, 41.38], [-5.94, -5.02, 40.08], [-2.18, -5.03, 40.09], [-4.08, -5.94, 40.1], [-6.54, -7.07, 40.09], [-2.83, -3.52, 38.83], [-5.9, -5.02, 38.03], [-2.83, -3.53, 36.83], [-5.3, -6.55, 36.66], [-7.23, -7.48, 36.71], [-3.38, -5.54, 36.57], [-6.03, -4.97, 35.51], [-4.07, -0.54, 54.8], [-4.69, -8.0, 53.4], [-3.44, -2.03, 53.65], [-6.66, -0.0, 53.65], [-1.47, -1.07, 53.65], [-4.06, -0.54, 52.22], [-4.69, -8.0, 51.4], [-9.07, -6.51, 50.17], [-0.31, -0.54, 50.1], [-2.2, -1.47, 50.13], [-9.67, -8.57, 50.13], [-4.68, -8.0, 48.85], [-9.07, -6.51, 48.08], [-4.68, -8.0, 46.79], [-8.44, -8.0, 46.79], [-10.35, -8.94, 46.79], [-1.52, -1.09, 46.79], [-9.07, -6.51, 45.5], [-4.69, -8.0, 44.73], [-9.07, -6.51, 43.44], [-0.3, -0.54, 43.44], [-2.21, -1.48, 43.44], [-9.66, -8.55, 43.44], [-4.68, -8.0, 42.14], [-9.07, -6.51, 41.38], [-4.68, -8.0, 40.07], [-8.45, -7.99, 40.09], [-10.33, -8.93, 40.12], [-1.54, -1.1, 40.11], [-9.09, -6.52, 38.74], [-4.64, -8.01, 38.04], [-9.05, -6.51, 36.64], [-0.29, -0.56, 36.59], [-2.27, -1.51, 36.6], [-9.58, -8.57, 36.54], [-4.73, -8.05, 35.47]], "largest_force_eV_per_A": 0.014}, "notes_on_the_results": {"warnings": ["In r²SCAN's narrower gaps the two crystals' bands overlap, so charge that passes between them may make the offsets too small."]}, "run_times": ["structure search with the learned potential PET-MAD and D3 (188 atoms): 512 s on 16 vCPUs (AMD EPYC).", "r²SCAN+rVV10 potentials and edges of a bulk crystal in our DFT code, 2 runs (6 to 20 atoms): 6 to 20 s each on 16 vCPUs (AMD EPYC, Intel Xeon).", "HSE06 band edges of a bulk crystal in our DFT code (20 atoms): 7 s on 60 vCPUs (AMD EPYC).", "HSE06 band edges of a bulk crystal in our DFT code (6 atoms): 5 s on 16 vCPUs (AMD EPYC).", "r²SCAN+rVV10 relaxation of a slab in our DFT code, 3 runs (80 to 188 atoms): 112 to 410 s each on 16 vCPUs (Intel Xeon).", "r²SCAN+rVV10 single point of a slab in our DFT code (188 atoms): 374 s on 60 vCPUs (Intel Xeon).", "r²SCAN+rVV10 single point of a slab in our DFT code, 2 runs (80 to 108 atoms): 118 to 120 s each on 16 vCPUs (Intel Xeon)."]}